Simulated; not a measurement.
{"material": "amorphous Al₅₁Y₂₉Si₂₀ oxide", "family": "silicate, aluminate and oxynitride glasses", "design": {"Al": 51, "Mg": 0, "Sr": 0, "La": 0, "Y": 29, "Sc": 0, "Ta": 0, "Ti": 0, "nitrogen": 0}, "nominal_atomic_percent": {"Al": 19.61, "Y": 11.15, "Si": 7.69, "O": 61.54}, "method": "One small cell of this glass, which a learned potential quenched from the melt. r²SCAN in the DFT code relaxed the atoms without spin, in a cell whose volume the potential had set, and HSE06 was run on the result. A gap lies between a cell's highest filled and lowest empty levels at Γ, so tail and defect states count. The formation energy is from the elements' crystals and O₂ and N₂ molecules, with no correction. The quench is many orders of magnitude faster than any real melt's, and the glass has no hydrogen or pores, so a deposited film may be denser or lighter. This composition may crystallise or unmix when it is really melted.", "check_against_measurements": "None of these values has been checked against measurements.", "atoms_in_the_cell": {"Al": 16, "O": 48, "Si": 6, "Y": 8}, "shows_crystalline_order": false, "formation_energy_ev_per_atom": -3.269, "r2scan_gap_ev": 4.611, "hse06_gap_ev": 5.668, "relaxation": {"converged": true, "steps": 9, "energy_change_ev": -0.068, "largest_force_left_ev_per_angstrom": 0.054}, "structure_from_the_learned_potential": {"cubic_cell_side_angstrom": 9.979, "positions_angstrom": {"Al": [[3.911, 1.681, 9.658], [7.022, 1.613, 5.243], [2.116, 0.031, 8.397], [2.7, 6.812, 8.129], [7.934, 9.587, 3.024], [4.897, 2.949, 1.93], [3.136, 4.817, 0.925], [1.724, 5.328, 5.478], [8.714, 0.211, 7.419], [1.676, 9.927, 5.5], [0.664, 2.249, 8.749], [6.876, 1.77, 9.705], [7.851, 5.116, 5.151], [9.799, 2.675, 5.585], [8.157, 3.144, 2.695], [5.944, 5.381, 2.598]], "O": [[8.096, 8.606, 6.859], [9.047, 6.371, 5.661], [2.895, 0.046, 6.791], [9.924, 2.295, 2.741], [0.611, 4.187, 4.82], [1.576, 5.828, 7.177], [0.004, 3.172, 7.293], [2.425, 2.045, 8.446], [3.203, 0.071, 9.892], [5.615, 8.371, 9.632], [7.377, 4.942, 6.892], [1.867, 8.227, 8.845], [5.458, 1.613, 0.816], [3.144, 4.19, 5.329], [7.458, 0.539, 8.585], [4.199, 7.962, 2.848], [6.966, 3.317, 8.845], [6.591, 9.054, 2.024], [4.945, 1.402, 8.235], [8.197, 7.995, 0.153], [0.104, 6.116, 0.03], [1.319, 1.662, 5.17], [9.39, 9.782, 2.07], [0.685, 1.188, 0.327], [7.218, 1.158, 3.535], [8.193, 8.385, 4.207], [8.585, 1.296, 6.006], [4.256, 4.854, 2.308], [6.277, 6.54, 1.379], [0.374, 0.484, 8.001], [6.373, 5.69, 4.318], [8.136, 1.947, 1.064], [3.19, 6.081, 9.71], [4.799, 4.394, 7.485], [4.142, 7.331, 7.215], [2.641, 9.366, 4.13], [1.782, 7.789, 2.076], [8.224, 3.442, 4.573], [2.52, 6.651, 4.537], [0.425, 8.723, 5.655], [0.149, 3.7, 9.696], [8.896, 4.633, 1.992], [5.674, 0.347, 5.508], [1.58, 4.628, 1.746], [4.025, 2.05, 3.216], [3.602, 3.172, 0.604], [6.094, 2.8, 6.167], [6.461, 3.685, 2.4]], "Si": [[8.951, 8.024, 5.568], [6.31, 3.803, 7.47], [0.132, 4.769, 0.967], [2.662, 7.871, 3.449], [6.742, 7.963, 0.777], [9.595, 1.321, 1.486]], "Y": [[0.255, 8.28, 0.498], [3.76, 2.307, 6.602], [4.617, 5.796, 5.755], [4.947, 0.075, 3.457], [3.7, 8.056, 0.65], [5.577, 9.354, 7.582], [9.503, 5.171, 7.993], [2.012, 3.066, 3.475]]}}, "structure_relaxed_by_dft": {"cubic_cell_side_angstrom": 9.979, "positions_angstrom": {"Al": [[3.916, 1.684, 9.644], [7.043, 1.639, 5.245], [2.102, 0.021, 8.419], [2.659, 6.794, 8.125], [7.937, 9.622, 3.021], [4.894, 2.949, 1.927], [3.114, 4.794, 0.914], [1.705, 5.347, 5.47], [8.713, 0.204, 7.416], [1.698, 9.921, 5.513], [0.671, 2.246, 8.746], [6.91, 1.791, 9.702], [7.846, 5.127, 5.127], [9.81, 2.673, 5.583], [8.136, 3.08, 2.72], [5.953, 5.385, 2.576]], "O": [[8.14, 8.585, 6.87], [9.053, 6.377, 5.6], [2.905, 0.028, 6.819], [9.941, 2.262, 2.748], [0.624, 4.174, 4.814], [1.522, 5.822, 7.175], [9.973, 3.174, 7.296], [2.425, 2.044, 8.449], [3.247, 0.049, 9.861], [5.622, 8.407, 9.635], [7.341, 4.97, 6.866], [1.844, 8.214, 8.872], [5.467, 1.644, 0.779], [3.145, 4.221, 5.325], [7.43, 0.559, 8.548], [4.208, 7.964, 2.855], [7.011, 3.327, 8.815], [6.59, 9.095, 2.02], [4.934, 1.437, 8.206], [8.198, 8.049, 0.15], [0.053, 6.085, 0.06], [1.367, 1.675, 5.204], [9.399, 9.766, 2.069], [0.72, 1.164, 0.326], [7.258, 1.224, 3.518], [8.155, 8.435, 4.225], [8.608, 1.282, 5.99], [4.262, 4.846, 2.277], [6.274, 6.567, 1.368], [0.371, 0.499, 7.991], [6.371, 5.697, 4.299], [8.175, 1.935, 1.043], [3.164, 6.063, 9.704], [4.797, 4.38, 7.513], [4.106, 7.306, 7.215], [2.675, 9.386, 4.136], [1.799, 7.791, 2.099], [8.213, 3.435, 4.601], [2.51, 6.675, 4.551], [0.442, 8.721, 5.616], [0.128, 3.68, 9.705], [8.878, 4.584, 2.017], [5.711, 0.344, 5.504], [1.558, 4.624, 1.758], [4.039, 2.046, 3.233], [3.542, 3.124, 0.65], [6.088, 2.808, 6.159], [6.458, 3.678, 2.396]], "Si": [[8.96, 8.03, 5.551], [6.311, 3.799, 7.455], [0.104, 4.738, 0.989], [2.68, 7.886, 3.467], [6.746, 7.995, 0.774], [9.624, 1.296, 1.479]], "Y": [[0.253, 8.228, 0.555], [3.73, 2.323, 6.596], [4.643, 5.775, 5.782], [4.962, 0.074, 3.47], [3.708, 8.026, 0.644], [5.534, 9.398, 7.599], [9.462, 5.139, 8.026], [2.016, 3.074, 3.468]]}}, "run_times": ["a learned potential's quench at 7 K/ps in LAMMPS, 4 melts to a run, 4 runs (398 to 403 atoms): 3,004 to 3,805 s each on 4 vCPUs (AMD EPYC, Intel Xeon).", "a learned potential's quench of 6 small cells in LAMMPS (78 atoms): 220 s on 4 vCPUs (AMD EPYC).", "r²SCAN relaxation, 6 runs (78 atoms): 13 to 44 s each on 16 vCPUs (AMD EPYC).", "r²SCAN single point, 6 runs (78 atoms): 5 to 11 s each on 16 vCPUs (AMD EPYC).", "HSE06 single point, 6 runs (78 atoms): 15 to 39 s each on 16 vCPUs (AMD EPYC, Intel Xeon)."]}